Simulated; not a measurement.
{"material": "P-43m Cu₃TaSe₄(100) on F-43m BeSe(100)", "family": "junctions of semiconductors and insulators", "design": {"substrate": "BeSe", "film": "Cu3TaSe4", "fit": 1}, "method": "One abrupt interface between two stoichiometric slabs in vacuum, at 0 K, with the film strained to the substrate. Indices are on the axes of each space group's standard setting. Each crystal was relaxed beforehand in r²SCAN+rVV10 in VASP. The learned potential PET-MAD ranked its faces and endings, and with D3 chose the arrangement, and but for magnetic metals and some other magnets set the film's thinning and inner displacements and each slab's far face, which DFT holds as they are. r²SCAN+rVV10 in our DFT code (PAW, 480 eV, dipole correction) relaxed up to 6 Å on each side of the interface, and the same atoms of each slab alone, for up to three pairs of endings. The values are those of the pair with the highest work of separation less the cost of its two cuts, which is the potential's less what the bare slabs gain in DFT. That pair's bare film is then compared, by its shape, with a table, made once beforehand, of the substrates that this library's calculations relaxed for the same cut of its face. Here the most like of them lies clearly above the lowest in a cell that tiles this one, of those with no more paired anions. So the film is also started from that lowest slab, strained to fit, and relaxed and run in the same way as the search's. It ends 0.09 J/m² lower, so the work of separation, the film's bare levels and the dipole are that film's. The field that carries the film's band edges to the interface in the joined cell is still fitted with the search's own film. Band edges are those of the unstrained bulk crystals in HSE06, plus any spin–orbit shift, lined up by the atoms' potentials in each slab's middle, and followed to the interface along any field there. The spin–orbit shifts of BeSe and Cu₃TaSe₄ are from r²SCAN in VASP.", "check_against_measurements": {"summary": "The valence offsets were compared with published measurements on 103 pairs, whatever face was measured, and the conduction offsets on 40, many of them derived from measured gaps. They were 0.91 and 0.93 eV off (root mean square). Half of the valence offsets were within 0.38 eV, but 19 missed by over 1 eV, and the worst by 3.9 eV. Sorted afterwards, those with a face that is said to be made neutral by a partly filled plane, or with a warning of a field, did no better than predicting no change, and those with a gap of over 6 eV were about 1.2 eV off. The work and the dipole are unchecked. About a fifth of the library was added after this comparison: most of its magnets, ordered alloys and semimetals, every crystal of over 24 atoms, and those with Pr, Nd or a noble gas.", "properties": {"valence offset": {"bar": "missed, with a mean error in a change of 0.92 eV, against a bar of 0.35 and 1.76 for predicting no change", "least_change_taken_as_resolved": "0.95 eV"}, "conduction offset": {"bar": "missed, with a mean error in a change of 0.70 eV, against a bar of 0.35 and 1.42 for predicting no change", "least_change_taken_as_resolved": "0.95 eV"}}}, "known_limit": "Our DFT code often warns that a k-mesh, which is shifted off Γ, lacks the crystal's symmetry. For 107 bulk crystals with that warning, the HSE06 gaps were within 0.1 eV of VASP's. Its effect on the slabs is untested.", "warnings": ["Nothing tests how far the two crystals would react in time, or whether this interface could be grown. Other faces, endings or oxygen contents can give very different values."], "caution": "Some of these results are doubtful; see the notes after them.", "substrate": {"formula": "BeSe", "space_group": "F-43m", "lattice_lengths_A": [5.156, 5.156, 5.156], "face": "(100)", "cells_in_the_ending": 2, "outer_planes_before_relaxing": "Be, Se₂ at 1.3 Å, Be₂ at 2.6 Å", "on_the_relaxed_bare_face": "each element's outermost atom lies at a depth of 0.0 Å for Be and 0.1 Å for Se", "hse06_gap_eV": 3.34, "r2scan_rvv10_gap_without_spin_orbit_coupling_eV": 3.06, "spin_orbit_coupling_included": true, "bare_ionisation_energy_eV": 6.28, "bare_electron_affinity_eV": 2.95}, "film": {"formula": "Cu3TaSe4", "space_group": "P-43m", "lattice_lengths_A": [5.619, 5.619, 5.619], "face": "(100)", "cells_in_the_ending": 2, "outer_planes_before_relaxing": "Cu, Se₄ at 1.4 Å, Cu₄Ta₂ at 2.8 Å", "on_the_relaxed_bare_face": "each element's outermost atom lies at a depth of 0.0 Å for Se, 1.3 Å for Cu and 1.4 Å for Ta", "note": "The lattice lengths are the unstrained crystal's, and the bare levels the strained film's.", "hse06_gap_eV": 2.39, "r2scan_rvv10_gap_without_spin_orbit_coupling_eV": 1.74, "spin_orbit_coupling_included": true, "bare_ionisation_energy_eV": 6.13, "bare_electron_affinity_eV": 3.73}, "fit": "4 cells of Cu₃TaSe₄(100) on 10 of BeSe(100), with [001] along [02-1], in 132.9 Å² and 268 atoms; the film is strained by +2.6% and +2.6% in the plane and −1.1% along its normal", "values": {"valence_offset_eV": -0.65, "conduction_offset_eV": -1.59, "work_of_separation_J_per_m2": 0.41, "shortest_distance_across_A": 2.27, "interface_dipole_eV": null, "alignment": "staggered (type II), with the lower conduction edge in Cu₃TaSe₄ and the higher valence edge in BeSe"}, "standard_errors": {}, "definitions": {"valence_offset_eV": "The film's valence edge less the substrate's.", "conduction_offset_eV": "The film's conduction edge less the substrate's.", "work_of_separation_J_per_m2": "The energy to part the interface into two relaxed slabs, with the film still strained.", "shortest_distance_across_A": "The shortest distance between an atom of the substrate and one of the film.", "interface_dipole_eV": "How far joining raises the film's levels against the substrate's, from where a common vacuum level puts them."}, "search": ["the learned potential PET-MAD, with D3's dispersion, relaxed 32 placings of 2 pairs of endings, and has a work of separation of 0.61 J/m² for this one, against its own bare slabs", "BeSe(100) is made neutral by a partly filled outer plane, and ends, before relaxing and in 2 cells of its face, in Be, Se₂ at 1.3 Å, Be₂ at 2.6 Å", "Cu₃TaSe₄(100) is made neutral by a partly filled outer plane, and ends, before relaxing and in 2 cells of its face, in Cu, Se₄ at 1.4 Å, Cu₄Ta₂ at 2.8 Å"], "other_endings": null, "bonding": "shortest distance across 2.27 Å (Cu–Se, the film's atom first); contacts within 1.17 times their covalent radii and 0.7 Å of both atoms' shortest: Cu–Se 3.0 per nm² at 2.27–2.45 Å, Se–Be 3.8 per nm² at 2.29–2.43 Å", "structure": {"cell_A": [[-3.645, 10.936, 0.0], [-10.936, -3.645, 0.0], [0.0, 0.0, 53.76]], "symbols": "Be Se Se Be Be Se Se Be Be Se Se Be Be Se Se Be Be Se Se Be Be Se Se Be Be Se Se Be Be Se Se Be Be Se Se Be Be Se Se Be Be Se Se Be Be Se Se Be Be Se Se Be Be Se Se Be Be Se Se Be Be Se Se Be Be Se Se Be Be Se Se Be Be Se Se Be Be Se Se Be Be Se Se Be Be Se Se Be Be Se Se Be Be Se Se Be Be Se Se Be Be Se Se Be Be Se Se Be Be Se Se Be Be Se Se Be Be Se Se Be Be Se Se Be Be Se Se Be Be Se Se Be Be Se Se Be Be Se Se Be Cu Se Se Se Se Cu Cu Ta Cu Cu Ta Se Se Se Se Cu Cu Se Se Se Se Cu Cu Ta Cu Cu Ta Se Se Se Se Cu Cu Se Se Se Se Cu Cu Ta Cu Cu Ta Se Se Se Se Cu Cu Se Se Se Se Cu Cu Ta Cu Cu Ta Se Se Se Se Cu Cu Se Se Se Se Cu Cu Ta Cu Cu Ta Se Se Se Se Cu Cu Se Se Se Se Cu Cu Ta Cu Cu Ta Se Se Se Se Cu Cu Se Se Se Se Cu Cu Ta Cu Cu Ta Se Se Se Se Cu Cu Se Se Se Se Cu Cu Ta Cu Cu Ta Se Se Se Se Cu", "substrate_atoms": 140, "positions_from_the_learned_potential_A": [[-9.1, 5.47, 7.33], [-9.11, 3.48, 7.41], [-5.47, 3.81, 7.41], [-10.94, 3.65, 8.74], [-7.29, 3.64, 8.74], [-7.3, 5.47, 10.05], [-7.28, 1.82, 10.05], [-9.11, 5.47, 11.34], [-9.11, 1.82, 11.33], [-9.11, 3.65, 12.61], [-5.47, 3.65, 12.61], [-10.94, 3.65, 13.9], [-7.29, 3.65, 13.9], [-7.29, 5.47, 15.19], [-7.29, 1.82, 15.19], [-9.11, 5.47, 16.48], [-9.11, 1.82, 16.48], [-9.11, 3.65, 17.77], [-5.47, 3.65, 17.77], [-10.93, 3.65, 19.05], [-7.29, 3.65, 19.09], [-7.29, 5.5, 20.34], [-7.3, 1.79, 20.38], [-9.14, 5.48, 21.62], [-9.1, 1.86, 21.71], [-9.25, 3.69, 22.91], [-5.66, 3.71, 22.95], [-7.53, 4.27, 23.9], [-9.1, -1.82, 7.33], [-12.76, 7.12, 7.41], [-9.11, 7.46, 7.41], [-14.58, 7.29, 8.74], [-10.94, 7.29, 8.74], [-7.3, -1.82, 10.05], [-10.93, 5.47, 10.05], [-9.11, -1.82, 11.34], [-12.76, 5.47, 11.33], [-12.76, 7.29, 12.61], [-9.11, 7.29, 12.61], [-10.94, -3.65, 13.9], [-10.94, 7.29, 13.9], [-7.29, -1.82, 15.19], [-10.94, 5.47, 15.19], [-9.11, -1.82, 16.48], [-12.76, 5.47, 16.48], [-12.76, 7.29, 17.77], [-9.11, 7.29, 17.77], [-3.65, 10.93, 19.05], [-10.94, 7.31, 19.05], [-7.29, -1.81, 20.34], [-10.93, 5.48, 20.29], [-9.13, -1.88, 21.64], [-12.75, 5.43, 21.56], [-12.9, 7.22, 22.85], [-9.04, 7.3, 22.92], [-10.99, 7.49, 23.58], [-12.75, 1.82, 7.33], [-1.82, 3.48, 7.41], [-9.11, 0.17, 7.41], [-3.64, 3.65, 8.74], [-10.94, -0.0, 8.74], [-10.94, 1.82, 10.05], [-10.93, -1.83, 10.05], [-12.76, 1.82, 11.34], [-1.82, 1.82, 11.33], [-1.82, 3.65, 12.61], [-9.11, 0.0, 12.61], [-3.65, 3.65, 13.9], [-10.94, 0.0, 13.9], [-10.94, 1.82, 15.19], [-10.94, -1.82, 15.19], [-1.82, 5.47, 16.48], [-1.82, 1.82, 16.48], [-1.82, 3.65, 17.77], [-9.11, -0.0, 17.77], [-3.66, 3.65, 19.06], [-10.93, 0.0, 19.04], [-10.89, 1.81, 20.32], [-10.94, -1.81, 20.3], [-12.74, 1.89, 21.53], [-1.85, 1.78, 21.56], [-1.82, 3.67, 22.8], [-9.09, -0.07, 23.05], [-11.0, -0.34, 23.9], [-5.46, 9.12, 7.33], [-5.47, 7.12, 7.41], [-12.76, 3.81, 7.41], [-7.29, 7.29, 8.74], [-3.64, 7.29, 8.74], [-3.65, 9.11, 10.05], [-3.64, 5.47, 10.05], [-5.47, 9.11, 11.34], [-5.47, 5.47, 11.33], [-5.47, 7.29, 12.61], [-12.76, 3.65, 12.61], [-7.29, 7.29, 13.9], [-3.65, 7.29, 13.9], [-3.65, 9.11, 15.19], [-3.65, 5.47, 15.19], [-5.47, 9.11, 16.48], [-5.47, 5.47, 16.48], [-5.47, 7.29, 17.77], [-12.76, 3.65, 17.77], [-7.29, 7.3, 19.05], [-3.65, 7.28, 19.05], [-3.65, 9.1, 20.29], [-3.67, 5.46, 20.33], [-5.42, 9.11, 21.65], [-5.48, 5.57, 21.67], [-5.48, 7.34, 23.04], [-12.6, 3.62, 22.81], [-3.5, 7.42, 23.76], [-5.46, 1.82, 7.33], [-5.47, -0.17, 7.41], [-1.82, 0.17, 7.41], [-7.29, 0.0, 8.74], [-3.64, -0.0, 8.74], [-3.65, 1.82, 10.05], [-7.28, 9.11, 10.05], [-5.47, 1.82, 11.34], [-5.47, -1.82, 11.33], [-5.47, -0.0, 12.61], [-1.82, 0.0, 12.61], [-7.29, -0.0, 13.9], [-3.65, 0.0, 13.9], [-3.65, 1.82, 15.19], [-7.29, 9.11, 15.19], [-5.47, 1.82, 16.48], [-5.47, -1.82, 16.48], [-5.47, 0.0, 17.77], [-1.82, 0.0, 17.77], [-7.29, -0.0, 19.06], [-3.65, -0.0, 19.07], [-3.71, 1.84, 20.36], [-7.26, 9.1, 20.33], [-5.52, 1.81, 21.71], [-9.08, 9.07, 21.61], [-5.39, -0.08, 22.99], [-1.66, 0.04, 22.85], [-3.43, -0.31, 23.84], [-1.66, 0.64, 46.43], [-14.41, 7.04, 45.3], [-10.78, 5.21, 45.3], [-12.58, 1.56, 45.32], [-8.96, -0.25, 45.32], [-8.1, 1.54, 43.93], [-9.87, -2.01, 43.92], [-1.66, 0.66, 43.88], [-2.51, 3.41, 43.93], [-11.67, 3.33, 43.92], [-7.12, -1.17, 44.04], [-11.69, -1.18, 42.52], [-9.85, 2.5, 42.52], [-13.53, 4.26, 42.6], [-4.37, 4.34, 42.6], [-1.66, 0.66, 41.16], [-7.13, -1.17, 41.16], [-14.44, 7.05, 39.77], [-10.76, 5.2, 39.77], [-12.61, 1.58, 39.77], [-8.93, -0.27, 39.77], [-8.04, 1.57, 38.4], [-9.86, -2.08, 38.38], [-1.66, 0.66, 38.39], [-2.57, 3.39, 38.4], [-11.68, 3.39, 38.38], [-7.12, -1.17, 38.39], [-11.7, -1.18, 37.0], [-9.84, 2.5, 37.0], [-13.52, 4.29, 37.0], [-4.38, 4.32, 37.0], [-1.66, 0.66, 35.61], [-7.13, -1.17, 35.61], [-14.44, 7.05, 34.22], [-10.76, 5.2, 34.22], [-12.61, 1.58, 34.22], [-8.93, -0.27, 34.22], [-8.04, 1.57, 32.84], [-9.86, -2.08, 32.82], [-1.66, 0.66, 32.83], [-2.57, 3.39, 32.84], [-11.68, 3.39, 32.82], [-7.12, -1.17, 32.83], [-11.7, -1.18, 31.45], [-9.84, 2.5, 31.45], [-13.52, 4.29, 31.45], [-4.38, 4.32, 31.45], [-1.54, 0.6, 30.03], [-7.04, -1.23, 30.07], [-14.47, 6.97, 28.51], [-10.73, 5.33, 28.5], [-12.62, 1.75, 28.72], [-8.92, -0.47, 28.74], [-8.22, 1.5, 27.56], [-9.77, -2.17, 27.22], [-1.65, 0.68, 27.15], [-2.35, 3.47, 27.44], [-11.76, 3.48, 27.23], [-7.04, -1.1, 27.31], [-11.52, -1.09, 25.96], [-9.96, 2.33, 26.09], [-2.78, 7.96, 25.87], [-4.38, 4.08, 26.28], [-7.21, -0.61, 24.55], [-8.96, 4.29, 46.43], [-7.12, 3.39, 45.3], [-3.48, 1.57, 45.3], [-8.93, 8.85, 45.32], [-5.31, 7.04, 45.32], [-4.45, 8.83, 43.93], [-6.23, 5.28, 43.92], [-8.95, 4.3, 43.88], [-9.8, 7.06, 43.93], [-4.38, -0.32, 43.92], [-3.48, 6.12, 44.04], [-8.05, 6.11, 42.52], [-6.2, 9.79, 42.52], [-6.24, 0.61, 42.6], [-11.66, 7.99, 42.6], [-8.95, 4.3, 41.16], [-3.48, 6.12, 41.16], [-7.14, 3.41, 39.77], [-3.46, 1.55, 39.77], [-8.97, 8.87, 39.77], [-5.29, 7.02, 39.77], [-4.4, 8.86, 38.4], [-6.21, 5.21, 38.38], [-8.95, 4.3, 38.39], [-9.86, 7.03, 38.4], [-4.39, -0.26, 38.38], [-3.48, 6.12, 38.39], [-8.05, 6.11, 37.0], [-6.2, 9.79, 37.0], [-6.23, 0.64, 37.0], [-11.67, 7.96, 37.0], [-8.95, 4.3, 35.61], [-3.48, 6.12, 35.61], [-7.14, 3.41, 34.22], [-3.46, 1.55, 34.22], [-8.97, 8.87, 34.22], [-5.29, 7.02, 34.22], [-4.4, 8.86, 32.84], [-6.21, 5.21, 32.82], [-8.95, 4.3, 32.83], [-9.86, 7.03, 32.84], [-4.39, -0.26, 32.82], [-3.48, 6.12, 32.83], [-8.05, 6.11, 31.45], [-6.2, 9.79, 31.45], [-6.23, 0.64, 31.45], [-11.67, 7.96, 31.45], [-9.09, 4.4, 30.05], [-3.55, 6.18, 30.07], [-7.28, 3.38, 28.81], [-3.29, 1.6, 28.71], [-8.89, 8.86, 28.66], [-5.37, 7.0, 28.68], [-4.58, 8.81, 27.24], [-6.27, 5.11, 27.44], [-8.98, 4.19, 27.24], [-9.69, 7.07, 27.13], [-4.4, -0.12, 27.45], [-3.55, 6.11, 27.3], [-7.83, 5.74, 25.7], [-6.47, 9.83, 25.91], [-6.27, 0.91, 26.22], [-11.45, 8.12, 25.74], [-3.66, 3.95, 24.11]], "relaxed_positions_A": [[-9.1, 5.47, 7.33], [-9.11, 3.48, 7.41], [-5.47, 3.81, 7.41], [-10.94, 3.65, 8.74], [-7.29, 3.64, 8.74], [-7.3, 5.47, 10.05], [-7.28, 1.82, 10.05], [-9.11, 5.47, 11.34], [-9.11, 1.82, 11.33], [-9.11, 3.65, 12.61], [-5.47, 3.65, 12.61], [-10.94, 3.65, 13.9], [-7.29, 3.65, 13.9], [-7.29, 5.47, 15.19], [-7.29, 1.82, 15.19], [-9.11, 5.47, 16.48], [-9.11, 1.82, 16.48], [-9.11, 3.65, 17.77], [-5.47, 3.65, 17.77], [-10.93, 3.65, 19.04], [-7.29, 3.65, 19.08], [-7.29, 5.5, 20.34], [-7.31, 1.79, 20.38], [-9.14, 5.48, 21.6], [-9.11, 1.87, 21.7], [-9.28, 3.7, 22.92], [-5.68, 3.69, 22.94], [-7.53, 4.25, 23.85], [-9.1, -1.82, 7.33], [-12.76, 7.12, 7.41], [-9.11, 7.46, 7.41], [-14.58, 7.29, 8.74], [-10.94, 7.29, 8.74], [-7.3, -1.82, 10.05], [-10.93, 5.47, 10.05], [-9.11, -1.82, 11.34], [-12.76, 5.47, 11.33], [-12.76, 7.29, 12.61], [-9.11, 7.29, 12.61], [-10.94, -3.65, 13.9], [-10.94, 7.29, 13.9], [-7.29, -1.82, 15.19], [-10.94, 5.47, 15.19], [-9.11, -1.82, 16.48], [-12.76, 5.47, 16.48], [-12.76, 7.29, 17.77], [-9.11, 7.29, 17.77], [-3.64, 10.92, 19.05], [-10.94, 7.3, 19.05], [-7.29, -1.81, 20.35], [-10.93, 5.47, 20.29], [-9.14, -1.89, 21.64], [-12.75, 5.43, 21.57], [-12.91, 7.21, 22.88], [-9.01, 7.3, 22.93], [-10.98, 7.47, 23.51], [-12.75, 1.82, 7.33], [-1.82, 3.48, 7.41], [-9.11, 0.17, 7.41], [-3.64, 3.65, 8.74], [-10.94, -0.0, 8.74], [-10.94, 1.82, 10.05], [-10.93, -1.83, 10.05], [-12.76, 1.82, 11.34], [-1.82, 1.82, 11.33], [-1.82, 3.65, 12.61], [-9.11, 0.0, 12.61], [-3.65, 3.65, 13.9], [-10.94, 0.0, 13.9], [-10.94, 1.82, 15.19], [-10.94, -1.82, 15.19], [-1.82, 5.47, 16.48], [-1.82, 1.82, 16.48], [-1.82, 3.65, 17.77], [-9.11, 0.0, 17.77], [-3.66, 3.65, 19.05], [-10.93, 0.0, 19.04], [-10.89, 1.81, 20.32], [-10.93, -1.82, 20.31], [-12.73, 1.89, 21.54], [-1.85, 1.77, 21.56], [-1.81, 3.66, 22.82], [-9.08, -0.07, 23.08], [-11.0, -0.34, 23.91], [-5.46, 9.12, 7.33], [-5.47, 7.12, 7.41], [-12.76, 3.81, 7.41], [-7.29, 7.29, 8.74], [-3.64, 7.29, 8.74], [-3.65, 9.11, 10.05], [-3.64, 5.47, 10.05], [-5.47, 9.11, 11.34], [-5.47, 5.47, 11.33], [-5.47, 7.29, 12.61], [-12.76, 3.65, 12.61], [-7.29, 7.29, 13.9], [-3.65, 7.29, 13.9], [-3.65, 9.11, 15.19], [-3.65, 5.47, 15.19], [-5.47, 9.11, 16.48], [-5.47, 5.47, 16.48], [-5.47, 7.29, 17.77], [-12.76, 3.65, 17.77], [-7.29, 7.29, 19.04], [-3.65, 7.28, 19.04], [-3.64, 9.09, 20.3], [-3.66, 5.46, 20.34], [-5.42, 9.09, 21.64], [-5.47, 5.56, 21.65], [-5.49, 7.32, 23.07], [-12.59, 3.61, 22.84], [-3.51, 7.39, 23.74], [-5.46, 1.82, 7.33], [-5.47, -0.17, 7.41], [-1.82, 0.17, 7.41], [-7.29, 0.0, 8.74], [-3.64, -0.0, 8.74], [-3.65, 1.82, 10.05], [-7.28, 9.11, 10.05], [-5.47, 1.82, 11.34], [-5.47, -1.82, 11.33], [-5.47, 0.0, 12.61], [-1.82, 0.0, 12.61], [-7.29, 0.0, 13.9], [-3.65, 0.0, 13.9], [-3.65, 1.82, 15.19], [-7.29, 9.11, 15.19], [-5.47, 1.82, 16.48], [-5.47, -1.82, 16.48], [-5.47, 0.0, 17.77], [-1.82, 0.0, 17.77], [-7.3, -0.01, 19.06], [-3.65, -0.01, 19.06], [-3.7, 1.83, 20.36], [-7.26, 9.1, 20.33], [-5.52, 1.8, 21.68], [-9.08, 9.06, 21.59], [-5.4, -0.09, 22.99], [-1.64, 0.03, 22.86], [-3.45, -0.3, 23.78], [-1.68, 0.66, 46.47], [-14.42, 7.05, 45.35], [-10.79, 5.22, 45.34], [-12.59, 1.57, 45.37], [-8.97, -0.24, 45.37], [-8.11, 1.55, 43.98], [-9.88, -2.0, 43.96], [-1.67, 0.67, 43.93], [-2.52, 3.42, 43.98], [-11.68, 3.34, 43.97], [-7.13, -1.16, 44.09], [-11.71, -1.17, 42.56], [-9.86, 2.51, 42.57], [-13.54, 4.27, 42.64], [-4.38, 4.36, 42.65], [-1.67, 0.67, 41.21], [-7.14, -1.15, 41.21], [-14.45, 7.06, 39.82], [-10.77, 5.21, 39.82], [-12.62, 1.59, 39.82], [-8.94, -0.26, 39.82], [-8.05, 1.58, 38.44], [-9.87, -2.07, 38.42], [-1.67, 0.67, 38.43], [-2.58, 3.4, 38.44], [-11.69, 3.4, 38.42], [-7.14, -1.15, 38.43], [-11.71, -1.17, 37.05], [-9.86, 2.51, 37.05], [-13.53, 4.3, 37.05], [-4.39, 4.33, 37.05], [-1.67, 0.67, 35.65], [-7.14, -1.15, 35.65], [-14.45, 7.06, 34.26], [-10.77, 5.21, 34.26], [-12.62, 1.59, 34.26], [-8.94, -0.26, 34.26], [-8.05, 1.58, 32.89], [-9.87, -2.07, 32.87], [-1.67, 0.67, 32.88], [-2.58, 3.4, 32.89], [-11.69, 3.4, 32.87], [-7.14, -1.15, 32.88], [-11.71, -1.17, 31.49], [-9.86, 2.51, 31.49], [-13.53, 4.3, 31.49], [-4.39, 4.33, 31.49], [-1.57, 0.62, 30.07], [-7.06, -1.22, 30.12], [-14.48, 6.98, 28.57], [-10.73, 5.34, 28.56], [-12.61, 1.77, 28.76], [-8.94, -0.44, 28.79], [-8.21, 1.52, 27.59], [-9.75, -2.17, 27.25], [-1.66, 0.7, 27.22], [-2.37, 3.47, 27.47], [-11.76, 3.5, 27.26], [-7.05, -1.09, 27.36], [-11.53, -1.09, 26.01], [-9.94, 2.38, 26.1], [-2.79, 7.98, 25.91], [-4.35, 4.16, 26.25], [-7.21, -0.59, 24.56], [-8.97, 4.3, 46.47], [-7.13, 3.4, 45.35], [-3.5, 1.58, 45.34], [-8.94, 8.86, 45.37], [-5.32, 7.05, 45.37], [-4.46, 8.84, 43.98], [-6.24, 5.29, 43.96], [-8.96, 4.31, 43.93], [-9.81, 7.07, 43.98], [-4.39, -0.31, 43.97], [-3.49, 6.14, 44.09], [-8.06, 6.12, 42.56], [-6.21, 9.8, 42.57], [-6.25, 0.62, 42.64], [-11.67, 8.0, 42.65], [-8.96, 4.31, 41.21], [-3.49, 6.14, 41.21], [-7.16, 3.42, 39.82], [-3.48, 1.56, 39.82], [-8.98, 8.89, 39.82], [-5.3, 7.03, 39.82], [-4.41, 8.87, 38.44], [-6.22, 5.22, 38.42], [-8.96, 4.31, 38.43], [-9.88, 7.05, 38.44], [-4.4, -0.24, 38.42], [-3.49, 6.14, 38.43], [-8.06, 6.12, 37.05], [-6.21, 9.8, 37.05], [-6.24, 0.65, 37.05], [-11.68, 7.98, 37.05], [-8.96, 4.31, 35.65], [-3.49, 6.14, 35.65], [-7.16, 3.42, 34.26], [-3.48, 1.56, 34.26], [-8.98, 8.89, 34.26], [-5.3, 7.03, 34.26], [-4.41, 8.87, 32.89], [-6.22, 5.22, 32.87], [-8.96, 4.31, 32.88], [-9.88, 7.05, 32.89], [-4.4, -0.24, 32.87], [-3.49, 6.14, 32.88], [-8.06, 6.12, 31.49], [-6.21, 9.8, 31.49], [-6.24, 0.65, 31.49], [-11.68, 7.98, 31.49], [-9.06, 4.39, 30.09], [-3.55, 6.17, 30.11], [-7.24, 3.38, 28.86], [-3.32, 1.63, 28.76], [-8.9, 8.88, 28.7], [-5.38, 7.0, 28.72], [-4.59, 8.83, 27.28], [-6.24, 5.1, 27.44], [-8.96, 4.21, 27.3], [-9.69, 7.06, 27.15], [-4.41, -0.1, 27.46], [-3.53, 6.14, 27.35], [-7.85, 5.75, 25.74], [-6.44, 9.87, 25.96], [-6.29, 0.9, 26.22], [-11.44, 8.14, 25.78], [-3.69, 3.96, 24.06]], "largest_force_eV_per_A": 0.017}, "notes_on_the_results": {"warnings": ["BeSe's bare levels, and so the dipole, are those of its partly filled plane, and may be far from a real surface's. So may the line-up, where the crystals hardly bond.", "Cu₃TaSe₄'s bare levels, and so the dipole, are those of its partly filled plane, and may be far from a real surface's. So may the line-up, where the crystals hardly bond.", "The joined cell has rearranged, moving an atom of Cu in Cu₃TaSe₄ by 2.2 Å, and another search could end elsewhere.", "The crystals have begun to react or mix, and the values include that. These atoms have lost at least half of their shortest bonds to their own crystal, and are bonded to the other: 1 Cu of Cu₃TaSe₄ (from Se to Se).", "Alone, the slab of BeSe has rearranged, moving an atom of Be by 2.0 Å. Its bare levels are that slab's, and the work is measured against it.", "Alone, the slab of Cu₃TaSe₄ has rearranged, moving an atom of Cu by 4.0 Å. Its bare levels are that slab's, and the work is measured against it.", "The joined cell is the search's own, and wasn't started again from the lower bare film, so it may not be the lowest. A lower one would have a higher work, and could have another line-up and dipole.", "The comparison with measurements had each search's own bare slabs and joined cell, so it doesn't test a work that is found this way."], "why_null": "Values of other_endings and interface_dipole_eV that aren't known to be sound are left out."}, "run_times": ["structure search with the learned potential PET-MAD and D3 (268 atoms): 862 s on 16 vCPUs (AMD EPYC).", "r²SCAN+rVV10 potentials and edges of a bulk crystal in our DFT code, 2 runs (2 to 8 atoms): 5 s each on 16 vCPUs (AMD EPYC, Intel Xeon).", "HSE06 band edges of a bulk crystal in our DFT code, 2 runs (2 to 8 atoms): 9 to 12 s each on 16 vCPUs (AMD EPYC).", "r²SCAN+rVV10 relaxation of a slab in our DFT code, 5 runs (128 to 268 atoms): 83 to 2,114 s each on 16 vCPUs (AMD EPYC, Intel Xeon).", "r²SCAN+rVV10 single point of a slab in our DFT code, 5 runs (128 to 268 atoms): 41 to 662 s each on 16 vCPUs (AMD EPYC, Intel Xeon).", "r²SCAN+rVV10 relaxation of the film that starts from the table's slab in our DFT code (128 atoms): 217 s on 16 vCPUs (Intel Xeon).", "r²SCAN+rVV10 single point of the film that starts from the table's slab in our DFT code (128 atoms): 124 s on 16 vCPUs (Intel Xeon).", "HSE06 band edges of BeSe, at listed points and over the zone, in our DFT code (2 atoms): 7 s on 16 vCPUs (AMD EPYC).", "HSE06 band edges of Cu₃TaSe₄, at listed points and over the zone, in our DFT code (8 atoms): 18 s on 16 vCPUs (AMD EPYC)."]}